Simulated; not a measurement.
{"material": "I4/mcm CoSn₂(100) on Cmc2₁ SrBi₂Ta₂O₉(110)", "family": "metals on semiconductors and insulators", "design": {"substrate": "SrBi2Ta2O9", "film": "CoSn2", "fit": 1}, "method": "One abrupt interface between two stoichiometric slabs in vacuum, at 0 K, with the film strained to the substrate. Indices are on the axes of each space group's standard setting. Each crystal was relaxed beforehand in r²SCAN+rVV10 in VASP. The learned potential PET-MAD ranked its faces and endings, and with D3 chose the arrangement, and but for magnetic metals and some other magnets set the film's thinning and inner displacements and each slab's far face, which DFT holds as they are. r²SCAN+rVV10 in our DFT code (PAW, 480 eV, dipole correction) relaxed up to 6 Å on each side of the interface, and the same atoms of each slab alone, for up to three pairs of endings. The values are those of the pair with the highest work of separation less the cost of its two cuts, which is the potential's less what the bare slabs gain in DFT. Band edges are those of the unstrained bulk crystals in HSE06, plus any spin–orbit shift from r²SCAN in VASP, lined up by the atoms' potentials in each slab's middle, and followed to the interface along any field there.", "check_against_measurements": {"summary": "The barriers were compared with published measurements on 249 pairs, whatever face was measured and with a pair's two barriers related by its measured gap, and were 0.45 eV off for electrons and 0.53 for holes (root mean square), with the largest misses on wide gaps. Their differences between two substrates under one metal beat predicting none, though for electrons only narrowly without the gaps of over 5 eV, but those between two metals on one substrate didn't: they were 0.44 eV off against 0.38, though 70% of those measured at 0.2 eV or more had the right sign. The works were compared with those of 62 pairs, mostly from liquid drops on ceramics or glass and then raised by 28% (the median by which the solid metals' calculated surface energies exceed their liquids' measured surface tensions), and were 0.76 J/m² too high on average, most of all on nitrides, SiC and diamond, and their differences were worse than predicting none (1.04 against 0.54 J/m²). The dipole is unchecked. Where two metals' barriers were calculated to differ by 0.65 eV or more, the measured difference was typically a third of that, so a ranking of metals is the calculation's, and may not hold in real contacts. The 25 electron barriers that were calculated at 0.6 eV or less, with 1.5 eV or more for holes, were 0.5 eV too low on average. About a fifth of the library was added after this comparison: most of its magnets, ordered alloys and semimetals, every crystal of over 24 atoms, and those with Pr, Nd or a noble gas. Eleven electron barriers with those metals, seven of them Cr's, were then 0.77 eV off, or 0.43 without Cr on BN, which was 2.2 eV too low. Three more were stopped unfinished.", "properties": {"electron barrier": {"bar": "missed, with an error in a change of substrate of 0.63 eV, against a bar of 0.40 and 1.31 for predicting no change", "least_change_taken_as_resolved": "0.65 eV"}, "hole barrier": {"bar": "missed, with an error in a change of substrate of 0.80 eV, against a bar of 0.40 and 1.71 for predicting no change", "least_change_taken_as_resolved": "0.8 eV"}}, "failed": {"a barrier's change between two metals on one substrate": "an error of 0.44 eV, against a bar of 0.40 and 0.38 for predicting no change", "work of separation": "an error in a change of 1.04 J/m², against a bar of 0.45 and 0.54 for predicting no change"}}, "known_limit": "Against measurements of liquid metals on crystals with a gap, this method's works of separation did worse than predicting no change. They are those of ideal, clean faces, and can be many times the measured ones, above all on diamond, SiC and nitrides. Our DFT code often warns that a k-mesh, which is shifted off Γ, lacks the crystal's symmetry. For 107 bulk crystals with that warning, the HSE06 gaps were within 0.1 eV of VASP's. Its effect on the slabs is untested.", "warnings": ["Only those faces of SrBi₂Ta₂O₉ that have small cells were tried, so it may have one of lower energy.", "Nothing tests how far the two crystals would react in time, or whether this interface could be grown. Other faces, endings or oxygen contents can give very different values."], "caution": "Some of these results are doubtful; see the notes after them.", "substrate": {"formula": "SrBi2Ta2O9", "space_group": "Cmc2_1", "lattice_lengths_A": [24.755, 5.533, 5.518], "face": "(110)", "cells_in_the_ending": 1, "outer_planes_before_relaxing": "BiO, O at 0.4 Å, O at 0.7 Å, Ta at 1.2 Å (the cut goes through a plane of BiO₃, and leaves it partly filled, with BiO)", "on_the_relaxed_bare_face": "each element's outermost atom lies at a depth of 0.0 Å for O, 0.4 Å for Bi, 1.3 Å for Sr and 1.3 Å for Ta", "hse06_gap_eV": 3.74, "r2scan_rvv10_gap_without_spin_orbit_coupling_eV": 2.9, "spin_orbit_coupling_included": true, "bare_ionisation_energy_eV": 6.86, "bare_electron_affinity_eV": 3.12}, "film": {"formula": "CoSn2", "space_group": "I4/mcm", "lattice_lengths_A": [6.29, 6.29, 5.416], "face": "(100)", "cells_in_the_ending": 1, "outer_planes_before_relaxing": "Sn₂, Co₂ at 1.0 Å, Sn₂ at 2.1 Å", "on_the_relaxed_bare_face": "each element's outermost atom lies at a depth of 0.0 Å for Sn and 1.3 Å for Co", "note": "The lattice lengths are the unstrained crystal's, and the bare levels the strained film's.", "bare_work_function_eV": 4.41}, "fit": "2 cells of CoSn₂(100) on 1 of SrBi₂Ta₂O₉(110), with [001] along [001], in 70.0 Å² and 160 atoms; the film is strained by +1.9% and +0.8% in the plane and −0.6% along its normal", "values": {"electron_barrier_eV": 0.71, "hole_barrier_eV": 3.02, "work_of_separation_J_per_m2": 0.67, "shortest_distance_across_A": 2.05, "interface_dipole_eV": 0.58}, "standard_errors": {"work_of_separation_J_per_m2": 0.01, "electron_barrier_eV": 0.08, "hole_barrier_eV": 0.08, "interface_dipole_eV": 0.16, "shortest_distance_across_A": 0.01}, "definitions": {"electron_barrier_eV": "The substrate's conduction edge less the Fermi level.", "hole_barrier_eV": "The Fermi level less the substrate's valence edge.", "work_of_separation_J_per_m2": "The energy to part the interface into two relaxed slabs, with the film still strained.", "shortest_distance_across_A": "The shortest distance between an atom of the substrate and one of the film.", "interface_dipole_eV": "How far joining raises the film's levels against the substrate's, from where a common vacuum level puts them.", "standard_errors": "Rough allowances for tied endings, a field in a slab, charge in r²SCAN's bands or a semimetal's gap on the k-mesh. They aren't statistical, and leave out the method's own error."}, "search": ["the learned potential PET-MAD, with D3's dispersion, relaxed 30 placings of 3 pairs of endings, and has a work of separation of 0.69 J/m² for this one", "SrBi₂Ta₂O₉ ends, before relaxing and in one cell of its face, in BiO, O at 0.4 Å, O at 0.7 Å, Ta at 1.2 Å (the cut goes through a plane of BiO₃, and leaves it partly filled, with BiO)", "CoSn₂ ends, before relaxing and in one cell of its face, in Sn₂, Co₂ at 1.0 Å, Sn₂ at 2.1 Å"], "other_endings": ["in the same DFT with SrBi₂Ta₂O₉ ending in O, BiO at 1.0 Å, TaO₂ at 1.5 Å, SrO₂ at 1.9 Å (the cut goes through a plane of BiO₃, and leaves it partly filled, with O), which ranks 0.00 J/m² behind: electron barrier 0.56 eV, hole barrier 3.18 eV, dipole +0.27 eV and work of separation 0.69 J/m², with a bare ionisation energy of 7.32 eV for SrBi₂Ta₂O₉ and Co–O nearest across (its joined cell's furthest atom, of Bi, moved 0.77 Å)", "in the same DFT with SrBi₂Ta₂O₉ ending in O, BiO at 0.8 Å, TaO₂ at 1.3 Å, SrO₂ at 1.7 Å (the cut goes through a plane of BiO₂, and leaves it partly filled, with O), which ranks 0.07 J/m² behind: electron barrier 0.63 eV, hole barrier 3.10 eV, dipole +0.35 eV and work of separation 0.62 J/m², with a bare ionisation energy of 7.17 eV for SrBi₂Ta₂O₉ and Sn–O nearest across (its joined cell's furthest atom, of Bi, moved 0.81 Å)", "another pair of endings ties with the first, in this ranking or in the potential's alone, so its values could have come first"], "bonding": "shortest distance across 2.05 Å (Sn–O, the film's atom first); contacts within 1.17 times their covalent radii and 0.7 Å of both atoms' shortest: Sn–O 4.3 per nm² at 2.05–2.13 Å, Co–Bi 2.9 per nm² at 3.11–3.12 Å, Sn–Bi 2.9 per nm² at 3.17–3.18 Å", "structure": {"cell_A": [[5.518, 0.0, 0.0], [0.0, 12.683, 0.0], [0.0, 0.0, 48.0]], "symbols": "O Bi O O Ta O Sr O O Ta O O Bi O O Bi O O Ta O O Sr O Ta O O O Bi Bi O O O Ta O Sr O O Ta O O Bi O O Bi O O Ta O O Sr O Ta O O O Bi Bi O O O Ta O Sr O O Ta O O Bi O O Bi O O Ta O O Sr O Ta O O O Bi Bi O O O Ta O Sr O O Ta O O Bi O O Bi O O Ta O O Sr O Ta O O Bi O Sn Sn Co Co Sn Sn Sn Sn Co Co Sn Sn Sn Sn Co Co Sn Sn Sn Sn Co Co Sn Sn Sn Sn Co Co Sn Sn Sn Sn Co Co Sn Sn Sn Sn Co Co Sn Sn Sn Sn Co Co Sn Sn", "substrate_atoms": 112, "positions_from_the_learned_potential_A": [[4.89, 2.2, 6.57], [0.32, 9.38, 6.91], [5.45, 12.06, 7.42], [3.93, 5.93, 7.57], [0.06, 1.15, 7.85], [1.66, 10.08, 8.31], [3.06, 3.65, 7.82], [4.48, 9.5, 8.45], [0.53, 4.24, 8.31], [5.47, 5.96, 8.55], [0.87, 7.47, 7.71], [1.77, 1.57, 8.69], [2.67, 8.49, 9.36], [4.44, 1.56, 9.28], [1.59, 6.09, 10.02], [5.43, 10.91, 9.88], [4.46, 5.84, 10.22], [2.75, 12.11, 10.39], [2.8, 1.25, 10.42], [2.88, 3.49, 10.47], [1.3, 9.51, 10.86], [0.03, 3.42, 10.81], [3.99, 9.58, 10.97], [2.8, 5.4, 11.28], [1.36, 1.46, 11.7], [4.12, 1.34, 11.92], [3.0, 7.09, 12.18], [5.26, 7.98, 12.2], [2.55, 10.61, 12.33], [0.15, 11.62, 12.36], [1.41, 4.71, 12.51], [4.17, 4.67, 12.68], [0.07, 0.67, 13.1], [1.3, 9.1, 13.52], [2.79, 2.71, 13.58], [4.06, 9.08, 13.63], [0.13, 2.67, 13.79], [0.07, 4.77, 14.02], [0.15, 6.65, 14.09], [1.6, 0.39, 14.35], [2.55, 7.58, 14.48], [4.36, 0.34, 14.58], [1.6, 4.49, 15.26], [5.3, 9.93, 15.35], [4.36, 4.44, 15.49], [2.91, 10.86, 15.75], [2.83, 0.06, 15.82], [2.89, 2.16, 16.05], [1.3, 8.43, 16.21], [0.03, 2.11, 16.26], [4.06, 8.41, 16.32], [2.83, 4.16, 16.74], [1.41, 0.16, 17.16], [4.17, 0.12, 17.33], [2.91, 5.89, 17.47], [5.3, 6.9, 17.51], [2.55, 9.4, 17.73], [0.15, 10.41, 17.76], [1.41, 3.5, 17.91], [4.17, 3.46, 18.07], [0.07, 12.14, 18.5], [1.3, 7.89, 18.92], [2.79, 1.51, 18.98], [4.06, 7.87, 19.03], [0.13, 1.46, 19.19], [0.07, 3.56, 19.42], [0.15, 5.44, 19.49], [1.6, 11.86, 19.75], [2.55, 6.37, 19.88], [4.36, 11.81, 19.98], [1.6, 3.28, 20.66], [5.3, 8.73, 20.75], [4.36, 3.23, 20.89], [2.91, 9.66, 21.15], [2.83, 11.53, 21.22], [2.89, 0.95, 21.45], [1.3, 7.23, 21.61], [0.03, 0.91, 21.66], [4.06, 7.2, 21.71], [2.83, 2.95, 22.14], [1.41, 11.63, 22.56], [4.16, 11.6, 22.78], [3.03, 4.66, 22.84], [5.28, 5.64, 22.92], [2.54, 8.14, 23.13], [0.15, 9.24, 23.23], [1.39, 2.31, 23.3], [4.17, 2.18, 23.51], [0.05, 10.97, 23.9], [1.32, 6.65, 24.35], [2.76, 0.33, 24.3], [4.09, 6.69, 24.42], [0.23, 0.23, 24.64], [0.05, 2.39, 24.81], [5.5, 4.22, 24.85], [1.69, 10.67, 25.12], [2.7, 5.23, 25.54], [4.53, 10.66, 25.54], [1.8, 2.17, 25.9], [5.43, 7.44, 26.09], [4.59, 1.96, 26.43], [3.15, 8.63, 26.67], [2.84, 10.42, 26.54], [3.13, 12.49, 26.89], [1.43, 6.15, 27.04], [0.14, 12.36, 27.1], [4.09, 6.07, 27.05], [2.83, 1.78, 27.39], [1.72, 10.56, 28.08], [3.08, 3.43, 28.23], [2.76, 7.09, 28.58], [1.43, 1.21, 28.52], [2.74, 1.23, 41.43], [5.5, 4.53, 41.42], [1.36, 2.88, 40.08], [4.11, 2.88, 40.08], [2.73, 5.03, 39.58], [5.49, 0.74, 39.58], [5.49, 4.03, 38.23], [2.74, 1.75, 38.23], [4.12, 6.06, 37.26], [1.36, 6.06, 37.26], [5.5, 1.83, 36.23], [2.74, 3.94, 36.23], [2.74, 0.77, 35.2], [5.5, 5.01, 35.2], [1.35, 2.9, 34.1], [4.11, 2.9, 34.1], [2.74, 4.98, 33.21], [5.43, 0.83, 33.23], [5.51, 3.96, 31.87], [2.71, 1.82, 31.95], [4.1, 6.06, 31.24], [1.4, 6.05, 31.23], [0.04, 1.45, 30.1], [2.78, 4.17, 30.12], [2.74, 7.57, 41.43], [5.5, 10.88, 41.42], [1.36, 9.22, 40.08], [4.11, 9.22, 40.08], [2.73, 11.37, 39.58], [5.49, 7.08, 39.58], [5.49, 10.37, 38.23], [2.74, 8.09, 38.23], [4.12, 12.4, 37.26], [1.36, 12.4, 37.26], [5.5, 8.17, 36.23], [2.74, 10.29, 36.23], [2.74, 7.11, 35.2], [5.5, 11.35, 35.2], [1.36, 9.22, 34.11], [4.13, 9.21, 34.11], [2.79, 11.28, 33.22], [5.51, 7.15, 33.15], [5.49, 10.25, 31.88], [2.73, 8.2, 31.93], [4.11, 12.39, 31.25], [1.33, 12.38, 31.46], [5.5, 7.85, 30.02], [2.6, 10.72, 30.02]], "relaxed_positions_A": [[4.89, 2.2, 6.57], [0.32, 9.38, 6.91], [5.45, 12.06, 7.42], [3.93, 5.93, 7.57], [0.06, 1.15, 7.85], [1.66, 10.08, 8.31], [3.06, 3.65, 7.82], [4.48, 9.5, 8.45], [0.53, 4.24, 8.31], [5.47, 5.96, 8.55], [0.87, 7.47, 7.71], [1.77, 1.57, 8.69], [2.67, 8.49, 9.36], [4.44, 1.56, 9.28], [1.59, 6.09, 10.02], [5.43, 10.91, 9.88], [4.46, 5.84, 10.22], [2.75, 12.11, 10.39], [2.8, 1.25, 10.42], [2.88, 3.49, 10.47], [1.3, 9.51, 10.86], [0.03, 3.42, 10.81], [3.99, 9.58, 10.97], [2.8, 5.4, 11.28], [1.36, 1.46, 11.7], [4.12, 1.34, 11.92], [3.0, 7.09, 12.18], [5.26, 7.98, 12.2], [2.55, 10.61, 12.33], [0.15, 11.62, 12.36], [1.41, 4.71, 12.51], [4.17, 4.67, 12.68], [0.07, 0.67, 13.1], [1.3, 9.1, 13.52], [2.79, 2.71, 13.58], [4.06, 9.08, 13.63], [0.13, 2.67, 13.79], [0.07, 4.77, 14.02], [0.15, 6.65, 14.09], [1.6, 0.39, 14.35], [2.55, 7.58, 14.48], [4.36, 0.34, 14.58], [1.6, 4.49, 15.26], [5.3, 9.93, 15.35], [4.36, 4.44, 15.49], [2.91, 10.86, 15.75], [2.83, 0.06, 15.82], [2.89, 2.16, 16.05], [1.3, 8.43, 16.21], [0.03, 2.11, 16.26], [4.06, 8.41, 16.32], [2.83, 4.16, 16.74], [1.41, 0.16, 17.16], [4.17, 0.12, 17.33], [2.91, 5.89, 17.47], [5.3, 6.9, 17.51], [2.55, 9.4, 17.73], [0.15, 10.41, 17.76], [1.41, 3.5, 17.91], [4.17, 3.46, 18.07], [0.07, 12.14, 18.5], [1.3, 7.89, 18.92], [2.79, 1.51, 18.98], [4.06, 7.87, 19.03], [0.13, 1.46, 19.19], [0.07, 3.56, 19.42], [0.15, 5.44, 19.49], [1.6, 11.86, 19.75], [2.55, 6.37, 19.88], [4.36, 11.81, 19.98], [1.6, 3.28, 20.66], [5.3, 8.73, 20.75], [4.36, 3.23, 20.89], [2.91, 9.66, 21.15], [2.83, 11.53, 21.22], [2.89, 0.95, 21.45], [1.3, 7.23, 21.61], [0.03, 0.91, 21.66], [4.06, 7.2, 21.71], [2.83, 2.95, 22.14], [1.41, 11.63, 22.56], [4.15, 11.61, 22.77], [3.02, 4.66, 22.83], [5.31, 5.65, 22.93], [2.57, 8.11, 23.14], [0.12, 9.24, 23.2], [1.39, 2.31, 23.29], [4.16, 2.19, 23.5], [0.05, 10.96, 23.89], [1.33, 6.65, 24.34], [2.77, 0.34, 24.31], [4.1, 6.69, 24.41], [0.21, 0.24, 24.62], [0.05, 2.39, 24.81], [5.5, 4.23, 24.83], [1.67, 10.7, 25.12], [2.71, 5.22, 25.54], [4.54, 10.64, 25.54], [1.8, 2.18, 25.9], [5.43, 7.4, 26.13], [4.59, 1.95, 26.42], [3.05, 8.58, 26.54], [2.82, 10.38, 26.51], [3.13, 12.49, 26.89], [1.41, 6.08, 27.03], [0.14, 12.34, 27.07], [4.09, 6.03, 27.05], [2.82, 1.76, 27.38], [1.74, 10.55, 28.07], [3.11, 3.38, 28.27], [2.73, 7.04, 28.6], [1.39, 1.21, 28.49], [2.72, 1.24, 41.43], [5.48, 4.55, 41.43], [1.34, 2.9, 40.08], [4.09, 2.9, 40.08], [2.71, 5.05, 39.59], [5.47, 0.75, 39.59], [5.47, 4.04, 38.24], [2.72, 1.76, 38.24], [4.1, 6.07, 37.27], [1.34, 6.07, 37.27], [5.48, 1.85, 36.24], [2.72, 3.96, 36.23], [2.72, 0.79, 35.21], [5.48, 5.02, 35.2], [1.32, 2.91, 34.1], [4.09, 2.92, 34.1], [2.71, 4.99, 33.21], [5.41, 0.84, 33.22], [5.47, 3.99, 31.86], [2.69, 1.82, 31.94], [4.06, 6.09, 31.26], [1.38, 6.07, 31.24], [0.05, 1.44, 30.09], [2.75, 4.2, 30.12], [2.72, 7.58, 41.43], [5.48, 10.89, 41.43], [1.34, 9.24, 40.08], [4.09, 9.24, 40.08], [2.71, 11.39, 39.59], [5.47, 7.1, 39.59], [5.47, 10.38, 38.24], [2.72, 8.1, 38.24], [4.1, 12.42, 37.27], [1.34, 12.41, 37.27], [5.48, 8.19, 36.24], [2.72, 10.3, 36.23], [2.72, 7.13, 35.21], [5.48, 11.36, 35.2], [1.34, 9.24, 34.12], [4.12, 9.22, 34.11], [2.78, 11.27, 33.21], [5.49, 7.18, 33.13], [5.48, 10.24, 31.85], [2.71, 8.21, 31.97], [4.09, 12.39, 31.21], [1.31, 12.38, 31.46], [5.49, 7.84, 29.96], [2.58, 10.72, 30.02]], "largest_force_eV_per_A": 0.06}, "notes_on_the_results": {"warnings": ["SrBi₂Ta₂O₉'s bare levels, and so the dipole, are those of its partly filled plane, and may be far from a real surface's. So may the line-up, where the crystals hardly bond.", "Alone, the slab of SrBi₂Ta₂O₉ has rearranged, moving an atom of O by 1.2 Å. Its bare levels are that slab's, and the work is measured against it."]}, "run_times": ["structure search with the learned potential PET-MAD and D3 (160 atoms): 1,040 s on 16 vCPUs (AMD EPYC).", "r²SCAN+rVV10 potentials and edges of a bulk crystal in our DFT code (28 atoms): 16 s on 16 vCPUs (AMD EPYC).", "HSE06 band edges of a bulk crystal in our DFT code (28 atoms): 33 s on 60 vCPUs (AMD EPYC).", "r²SCAN+rVV10 relaxation of a slab in our DFT code, 7 runs (48 to 160 atoms): 55 to 1,659 s each on 16 vCPUs (AMD EPYC).", "r²SCAN+rVV10 single point of a slab in our DFT code, 3 runs (160 atoms): 284 to 364 s each on 60 vCPUs (Intel Xeon).", "r²SCAN+rVV10 single point of a slab in our DFT code, 4 runs (48 to 112 atoms): 106 to 325 s each on 16 vCPUs (AMD EPYC, Intel Xeon)."]}